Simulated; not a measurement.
{"formula": "Ti2Ni3Sn2", "space_group": "R3m", "property": "Bader charges", "method": {"name": "r²SCAN, with Bader's analysis of the density", "program": "our DFT code", "known_error": "In our tests on over 100 crystals, our DFT code's and VASP's mean charges of an element differed by 0.01 e in the median, and by about 0.3 e at most, in perchlorates, where our DFT code's match a calculation with all the electrons."}, "notes": ["Sites are numbered by element in the order of the structure's list, and are given only where an element's atoms differ by 0.05 e or more.", "A Bader charge is not an oxidation state: in a salt it's usually smaller, and in an alloy it also counts how the atoms share the space.", "Our own script averages the atoms' charges, and gives any maximum of the density on a bond between two like atoms of a non-metal or metalloid to those atoms.", "Electrons between the atoms, as in an electride, count as an atom's unless the density has a maximum there.", "The values leave out spin–orbit coupling."], "structure": {"cell": {"a": 4.239, "c": 20.736}, "sites": [["Ti", "3a", 0, 0, 0], ["Ti", "3a", 0, 0, 0.4948], ["Ni", "3a", 0, 0, 0.1229], ["Ni", "3a", 0, 0, 0.6223], ["Ni", "3a", 0, 0, 0.873], ["Sn", "3a", 0, 0, 0.2508], ["Sn", "3a", 0, 0, 0.7452]], "relaxed_in": "r²SCAN", "starting_structure": "a guess, made by putting other elements into another crystal's structure, and relaxing or resizing it with learned potentials"}, "values": {"mean_charges_e": {"Ti": 1.38, "Ni": -0.81, "Sn": -0.17}, "charges_of_unlike_sites_e": {"Ni1": -0.96, "Ni2": -0.88, "Ni3": -0.58, "Sn1": -0.1, "Sn2": -0.24}, "mean_basin_volumes_Å3": {"Ti": 10.7, "Ni": 14.8, "Sn": 20.8}}, "ground_state": {"method": "r²SCAN", "program": "our DFT code", "energy_above_hull_meV_per_atom": 68, "magnetic_order": "none"}, "run_times": {"this_property": ["Our DFT code, r²SCAN single point with Bader charges (7 atoms, 864 k-points): 45 s on 4 vCPUs (AMD EPYC)."]}}